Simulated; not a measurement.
{"material": "Fm-3m La(110) on Fd-3m Ca₂Nb₂O₇(110)", "family": "metals on semiconductors and insulators", "design": {"substrate": "Ca2Nb2O7", "film": "La Fm-3m", "fit": 1}, "method": "One abrupt interface between two stoichiometric slabs in vacuum, at 0 K, with the film strained to the substrate. Indices are on the axes of each space group's standard setting. Each crystal was relaxed beforehand in r²SCAN+rVV10 in VASP. The learned potential PET-MAD ranked its faces and endings, and with D3 chose the arrangement, and but for magnetic metals and some other magnets set the film's thinning and inner displacements and each slab's far face, which DFT holds as they are. r²SCAN+rVV10 in our DFT code (PAW, 480 eV, dipole correction) relaxed up to 6 Å on each side of the interface, and the same atoms of each slab alone, for up to three pairs of endings. The values are those of the pair with the highest work of separation less the cost of its two cuts, which is the potential's less what the bare slabs gain in DFT. Band edges are those of the unstrained bulk crystals in HSE06, plus any spin–orbit shift from r²SCAN in VASP, lined up by the atoms' potentials in each slab's middle, and followed to the interface along any field there.", "check_against_measurements": {"summary": "The barriers were compared with published measurements on 249 pairs, whatever face was measured and with a pair's two barriers related by its measured gap, and were 0.45 eV off for electrons and 0.53 for holes (root mean square), with the largest misses on wide gaps. Their differences between two substrates under one metal beat predicting none, though for electrons only narrowly without the gaps of over 5 eV, but those between two metals on one substrate didn't: they were 0.44 eV off against 0.38, though 70% of those measured at 0.2 eV or more had the right sign. The works were compared with those of 62 pairs, mostly from liquid drops on ceramics or glass and then raised by 28% (the median by which the solid metals' calculated surface energies exceed their liquids' measured surface tensions), and were 0.76 J/m² too high on average, most of all on nitrides, SiC and diamond, and their differences were worse than predicting none (1.04 against 0.54 J/m²). The dipole is unchecked. Where two metals' barriers were calculated to differ by 0.65 eV or more, the measured difference was typically a third of that, so a ranking of metals is the calculation's, and may not hold in real contacts. The 25 electron barriers that were calculated at 0.6 eV or less, with 1.5 eV or more for holes, were 0.5 eV too low on average. About a fifth of the library was added after this comparison: most of its magnets, ordered alloys and semimetals, every crystal of over 24 atoms, and those with Pr, Nd or a noble gas. Eleven electron barriers with those metals, seven of them Cr's, were then 0.77 eV off, or 0.43 without Cr on BN, which was 2.2 eV too low. Three more were stopped unfinished.", "properties": {"electron barrier": {"bar": "missed, with an error in a change of substrate of 0.63 eV, against a bar of 0.40 and 1.31 for predicting no change", "least_change_taken_as_resolved": "0.65 eV"}, "hole barrier": {"bar": "missed, with an error in a change of substrate of 0.80 eV, against a bar of 0.40 and 1.71 for predicting no change", "least_change_taken_as_resolved": "0.8 eV"}}, "failed": {"a barrier's change between two metals on one substrate": "an error of 0.44 eV, against a bar of 0.40 and 0.38 for predicting no change", "work of separation": "an error in a change of 1.04 J/m², against a bar of 0.45 and 0.54 for predicting no change"}}, "known_limit": "Against measurements of liquid metals on crystals with a gap, this method's works of separation did worse than predicting no change. They are those of ideal, clean faces, and can be many times the measured ones, above all on diamond, SiC and nitrides. Our DFT code often warns that a k-mesh, which is shifted off Γ, lacks the crystal's symmetry. For 107 bulk crystals with that warning, the HSE06 gaps were within 0.1 eV of VASP's. Its effect on the slabs is untested.", "warnings": ["Nothing tests how far the two crystals would react in time, or whether this interface could be grown. Other faces, endings or oxygen contents can give very different values."], "caution": "Some of these results are doubtful; see the notes after them.", "substrate": {"formula": "Ca2Nb2O7", "space_group": "Fd-3m", "lattice_lengths_A": [10.415, 10.415, 10.415], "face": "(110)", "cells_in_the_ending": 1, "outer_planes_before_relaxing": "O₂, CaNb at 0.4 Å, O₂ at 0.8 Å, Ca₂Nb₂O₆ at 2.3 Å (the cut goes through a plane of O₄, and leaves it partly filled, with O₂)", "on_the_relaxed_bare_face": "each element's outermost atom lies at a depth of 0.0 Å for O, 0.5 Å for Nb and 0.5 Å for Ca", "hse06_gap_eV": 2.93, "r2scan_rvv10_gap_without_spin_orbit_coupling_eV": 2.0, "spin_orbit_coupling_included": true, "bare_ionisation_energy_eV": 6.07, "bare_electron_affinity_eV": 3.14}, "film": {"formula": "La", "space_group": "Fm-3m", "lattice_lengths_A": [5.255, 5.255, 5.255], "face": "(110)", "cells_in_the_ending": 1, "outer_planes_before_relaxing": "La, La at 1.9 Å", "note": "The lattice lengths are the unstrained crystal's, and the bare levels the strained film's.", "bare_work_function_eV": 2.88}, "fit": "4 cells of La(110) on 1 of Ca₂Nb₂O₇(110), with [1-10] along [1-10], in 76.7 Å² and 138 atoms; the film is strained by −0.9% and −0.9% in the plane and +1.5% along its normal", "values": {"electron_barrier_eV": 0.1, "hole_barrier_eV": 2.83, "work_of_separation_J_per_m2": 2.09, "shortest_distance_across_A": 2.14, "interface_dipole_eV": -0.36}, "standard_errors": {"electron_barrier_eV": 0.2, "hole_barrier_eV": 0.2, "interface_dipole_eV": 0.2}, "definitions": {"electron_barrier_eV": "The substrate's conduction edge less the Fermi level.", "hole_barrier_eV": "The Fermi level less the substrate's valence edge.", "work_of_separation_J_per_m2": "The energy to part the interface into two relaxed slabs, with the film still strained.", "shortest_distance_across_A": "The shortest distance between an atom of the substrate and one of the film.", "interface_dipole_eV": "How far joining raises the film's levels against the substrate's, from where a common vacuum level puts them.", "standard_errors": "Rough allowances for tied endings, a field in a slab, charge in r²SCAN's bands or a semimetal's gap on the k-mesh. They aren't statistical, and leave out the method's own error."}, "search": ["the learned potential PET-MAD, with D3's dispersion, relaxed 32 placings, and has a work of separation of 2.18 J/m² for this one", "Ca₂Nb₂O₇ ends, before relaxing and in one cell of its face, in O₂, CaNb at 0.4 Å, O₂ at 0.8 Å, Ca₂Nb₂O₆ at 2.3 Å (the cut goes through a plane of O₄, and leaves it partly filled, with O₂)"], "other_endings": [], "bonding": "shortest distance across 2.14 Å (La–O, the film's atom first); contacts within 1.17 times their covalent radii and 0.7 Å of both atoms' shortest: La–O 18.3 per nm² at 2.14–2.96 Å, La–Nb 3.9 per nm² at 3.09–3.18 Å", "structure": {"cell_A": [[7.365, 0.0, 0.0], [0.0, 10.415, 0.0], [0.0, 0.0, 44.8]], "symbols": "O O Ca Nb O O Ca Ca Nb Nb O O O O O O O O O O Ca Ca Nb Nb O O O O Ca Ca Nb Nb O O O O O O O O O O Ca Ca Nb Nb O O O O Ca Ca Nb Nb O O O O O O O O O O Ca Ca Nb Nb O O O O Ca Ca Nb Nb O O O O O O O O O O Ca Ca Nb Nb O O O O Ca Ca Nb Nb O O O O O O O O Ca Nb O O La La La La La La La La La La La La La La La La La La La La La La La La La La La La", "substrate_atoms": 110, "positions_from_the_learned_potential_A": [[5.86, 2.87, 7.05], [1.49, 2.87, 7.04], [3.67, 4.01, 7.6], [7.36, 3.79, 7.54], [1.39, 5.42, 7.81], [5.99, 5.42, 7.81], [1.87, 1.32, 9.25], [5.48, 1.32, 9.26], [1.74, 6.42, 9.37], [5.61, 6.42, 9.37], [3.68, 2.78, 9.32], [7.36, 0.31, 9.52], [0.0, 7.29, 9.28], [3.68, 6.15, 9.0], [0.0, 3.28, 9.35], [3.68, 10.12, 9.31], [1.47, 5.23, 10.76], [2.25, 7.93, 10.52], [5.12, 7.93, 10.53], [5.89, 5.23, 10.76], [0.0, 9.17, 11.06], [3.68, 3.81, 11.29], [7.36, 3.81, 11.24], [3.68, 9.24, 10.91], [5.9, 2.68, 11.55], [5.1, 0.07, 11.58], [2.26, 0.07, 11.58], [1.46, 2.67, 11.56], [5.52, 6.51, 12.99], [1.84, 6.51, 12.99], [5.52, 1.3, 12.99], [1.84, 1.3, 12.99], [0.0, 7.81, 12.99], [3.68, 5.21, 12.99], [3.68, 2.01, 12.99], [0.0, 0.6, 12.99], [3.68, 8.41, 12.99], [0.0, 4.61, 12.99], [5.1, 0.0, 14.41], [5.94, 2.6, 14.41], [1.42, 2.6, 14.41], [2.26, 0.0, 14.41], [3.68, 3.91, 14.83], [0.0, 9.11, 14.83], [3.68, 9.11, 14.83], [0.0, 3.91, 14.83], [2.26, 7.81, 15.25], [1.42, 5.21, 15.25], [5.94, 5.21, 15.25], [5.1, 7.81, 15.25], [1.84, 1.3, 16.67], [5.52, 1.3, 16.67], [1.84, 6.51, 16.67], [5.52, 6.51, 16.67], [3.68, 2.6, 16.67], [0.0, 0.0, 16.67], [0.0, 7.22, 16.67], [3.68, 5.8, 16.67], [0.0, 3.2, 16.67], [3.68, 9.82, 16.67], [1.42, 5.21, 18.09], [2.26, 7.81, 18.09], [5.1, 7.81, 18.09], [5.94, 5.21, 18.09], [0.0, 9.11, 18.51], [3.68, 3.91, 18.51], [0.0, 3.91, 18.51], [3.68, 9.11, 18.51], [5.94, 2.6, 18.93], [5.1, 0.0, 18.93], [2.26, 0.0, 18.93], [1.42, 2.6, 18.93], [5.48, 6.55, 20.28], [1.84, 6.56, 20.15], [5.58, 1.29, 20.29], [1.89, 1.29, 20.29], [7.34, 7.82, 20.41], [3.64, 5.24, 20.35], [3.7, 2.0, 20.35], [0.02, 0.58, 20.39], [3.65, 8.48, 20.45], [0.05, 4.66, 20.4], [5.16, 10.41, 21.79], [5.91, 2.66, 21.7], [1.49, 2.7, 21.7], [2.21, 0.02, 21.8], [3.75, 3.77, 21.96], [0.01, 9.19, 22.12], [3.72, 9.23, 22.37], [0.04, 3.92, 22.2], [2.12, 7.98, 22.95], [1.33, 5.14, 23.07], [5.8, 5.17, 22.64], [5.02, 7.85, 22.87], [1.82, 1.42, 23.62], [5.58, 1.39, 23.63], [1.64, 6.67, 24.19], [5.48, 6.37, 24.08], [3.71, 2.61, 23.98], [0.02, 10.37, 24.15], [7.18, 7.2, 24.62], [3.59, 6.22, 24.72], [7.34, 2.85, 23.88], [3.7, 10.16, 24.11], [1.46, 4.8, 26.07], [6.01, 4.81, 25.32], [3.76, 4.04, 25.54], [0.06, 3.45, 25.8], [5.86, 1.85, 26.16], [1.61, 1.9, 26.12], [0.79, 6.15, 37.76], [2.62, 3.56, 36.1], [0.79, 6.19, 34.21], [2.63, 3.58, 32.35], [0.7, 6.08, 30.5], [1.75, 3.21, 28.42], [6.99, 6.36, 27.1], [0.79, 0.95, 37.76], [2.62, 8.77, 36.1], [0.79, 0.98, 34.21], [2.63, 8.79, 32.35], [0.16, 1.03, 31.03], [1.76, 8.71, 29.31], [0.1, 10.38, 26.29], [4.47, 6.15, 37.76], [6.3, 3.56, 36.1], [4.47, 6.19, 34.21], [6.31, 3.58, 32.35], [4.34, 6.01, 30.26], [5.8, 2.85, 28.51], [3.06, 6.99, 27.12], [4.47, 0.95, 37.76], [6.3, 8.77, 36.1], [4.47, 0.98, 34.21], [6.31, 8.79, 32.35], [3.84, 1.27, 30.49], [5.37, 8.92, 29.38], [3.72, 0.69, 26.28]], "relaxed_positions_A": [[5.86, 2.87, 7.05], [1.49, 2.87, 7.04], [3.67, 4.01, 7.6], [7.36, 3.79, 7.54], [1.39, 5.42, 7.81], [5.99, 5.42, 7.81], [1.87, 1.32, 9.25], [5.48, 1.32, 9.26], [1.74, 6.42, 9.37], [5.61, 6.42, 9.37], [3.68, 2.78, 9.32], [7.36, 0.31, 9.52], [0.0, 7.29, 9.28], [3.68, 6.15, 9.0], [0.0, 3.28, 9.35], [3.68, 10.12, 9.31], [1.47, 5.23, 10.76], [2.25, 7.93, 10.52], [5.12, 7.93, 10.53], [5.89, 5.23, 10.76], [0.0, 9.17, 11.06], [3.68, 3.81, 11.29], [7.36, 3.81, 11.24], [3.68, 9.24, 10.91], [5.9, 2.68, 11.55], [5.1, 0.07, 11.58], [2.26, 0.07, 11.58], [1.46, 2.67, 11.56], [5.52, 6.51, 12.99], [1.84, 6.51, 12.99], [5.52, 1.3, 12.99], [1.84, 1.3, 12.99], [0.0, 7.81, 12.99], [3.68, 5.21, 12.99], [3.68, 2.01, 12.99], [0.0, 0.6, 12.99], [3.68, 8.41, 12.99], [0.0, 4.61, 12.99], [5.1, 0.0, 14.41], [5.94, 2.6, 14.41], [1.42, 2.6, 14.41], [2.26, 0.0, 14.41], [3.68, 3.91, 14.83], [0.0, 9.11, 14.83], [3.68, 9.11, 14.83], [0.0, 3.91, 14.83], [2.26, 7.81, 15.25], [1.42, 5.21, 15.25], [5.94, 5.21, 15.25], [5.1, 7.81, 15.25], [1.84, 1.3, 16.67], [5.52, 1.3, 16.67], [1.84, 6.51, 16.67], [5.52, 6.51, 16.67], [3.68, 2.6, 16.67], [0.0, 0.0, 16.67], [0.0, 7.22, 16.67], [3.68, 5.8, 16.67], [0.0, 3.2, 16.67], [3.68, 9.82, 16.67], [1.42, 5.21, 18.09], [2.26, 7.81, 18.09], [5.1, 7.81, 18.09], [5.94, 5.21, 18.09], [0.0, 9.11, 18.51], [3.68, 3.91, 18.51], [0.0, 3.91, 18.51], [3.68, 9.11, 18.51], [5.94, 2.6, 18.93], [5.1, 0.0, 18.93], [2.26, 0.0, 18.93], [1.42, 2.6, 18.93], [5.49, 6.55, 20.36], [1.84, 6.56, 20.21], [5.57, 1.29, 20.32], [1.88, 1.3, 20.32], [7.35, 7.83, 20.39], [3.65, 5.26, 20.32], [3.7, 2.02, 20.3], [0.01, 0.57, 20.34], [3.66, 8.48, 20.43], [0.03, 4.64, 20.36], [5.16, 10.42, 21.79], [5.9, 2.65, 21.7], [1.46, 2.67, 21.68], [2.22, 0.05, 21.8], [3.68, 3.8, 21.95], [0.01, 9.21, 22.1], [3.71, 9.19, 22.4], [0.02, 3.94, 22.23], [2.1, 8.02, 22.88], [1.45, 5.13, 22.92], [5.89, 5.24, 22.61], [4.99, 7.82, 22.89], [1.8, 1.41, 23.67], [5.53, 1.41, 23.66], [1.7, 6.64, 24.09], [5.45, 6.36, 24.15], [3.67, 2.63, 23.89], [-0.04, 10.39, 24.11], [7.28, 7.07, 24.61], [3.57, 6.08, 24.72], [7.36, 2.92, 23.9], [3.7, 10.13, 24.12], [1.47, 4.55, 26.28], [6.0, 4.76, 25.36], [3.79, 3.87, 25.57], [-0.02, 3.29, 25.9], [5.76, 1.88, 26.16], [1.55, 1.71, 26.12], [0.1, 5.91, 38.19], [1.93, 3.31, 36.54], [0.11, 5.94, 34.65], [1.94, 3.33, 32.79], [0.17, 5.73, 30.77], [1.72, 2.99, 28.43], [7.13, 6.26, 27.01], [0.1, 0.7, 38.19], [1.93, 8.52, 36.54], [0.11, 0.73, 34.65], [1.94, 8.54, 32.79], [-0.04, 0.79, 30.93], [1.8, 8.66, 29.41], [-0.03, 10.19, 26.24], [3.78, 5.91, 38.19], [5.62, 3.31, 36.54], [3.79, 5.94, 34.65], [5.63, 3.33, 32.79], [3.88, 5.7, 30.68], [5.69, 2.85, 28.58], [3.2, 6.83, 27.05], [3.78, 0.7, 38.19], [5.62, 8.52, 36.54], [3.79, 0.73, 34.65], [5.63, 8.54, 32.79], [3.7, 0.91, 30.82], [5.33, 8.61, 29.37], [3.63, 0.46, 26.38]], "largest_force_eV_per_A": 0.065}, "notes_on_the_results": {"warnings": ["Ca₂Nb₂O₇'s bare levels, and so the dipole, are those of its partly filled plane, and may be far from a real surface's. So may the line-up, where the crystals hardly bond.", "The Fermi level has reached r²SCAN's own conduction band, whose carriers hold it back, so the barriers are less sure. The edges are read just behind the relaxed atoms.", "The joined cell has rearranged, moving an atom of La in La by 1.3 Å, and another search could end elsewhere.", "The crystals have begun to react or mix, and the values include that. These atoms have lost at least half of their shortest bonds to their own crystal, and are bonded to the other: 1 O of Ca₂Nb₂O₇ (from Nb to La).", "In the joined cell, through much of the slab of La, some distances between neighbours have changed by about 0.4 Å beyond any strain, so it may no longer have the structure that is named."]}, "run_times": ["structure search with the learned potential PET-MAD and D3 (138 atoms): 386 s on 16 vCPUs (Intel Xeon).", "r²SCAN+rVV10 potentials and edges of a bulk crystal in our DFT code (22 atoms): 12 s on 16 vCPUs (AMD EPYC).", "HSE06 band edges of a bulk crystal in our DFT code (22 atoms): 11 s on 60 vCPUs (AMD EPYC).", "r²SCAN+rVV10 relaxation of a slab in our DFT code, 2 runs (110 to 138 atoms): 187 to 1,072 s each on 16 vCPUs (Intel Xeon).", "r²SCAN+rVV10 single point of a slab in our DFT code, 2 runs (110 to 138 atoms): 143 to 658 s each on 16 vCPUs (AMD EPYC, Intel Xeon).", "r²SCAN+rVV10 relaxation of a slab in our DFT code, 2 runs (28 atoms): 326 to 671 s each on 16 vCPUs (Intel Xeon).", "r²SCAN+rVV10 single point of a slab in our DFT code (28 atoms): 171 s on 16 vCPUs (Intel Xeon)."]}